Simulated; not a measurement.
{"formula": "Rb3OsO5", "space_group": "Cmcm", "property": "magnetic ground state among collinear orders", "method": {"name": "r²SCAN", "program": "dft", "known_error": "On insulators without a U in our tests, it told rightly whether a magnet has a net moment or is an antiferromagnet in 124 of 135, missed measured ordered moments by 0.4 μB on average, and gave an order to 9 of 22 that really have none. Its competing phases and elements may have used any of our builds. Put on one zero, their energies agreed within 0.13 meV per atom in nine of ten, but about one magnetic run in fifty ended in another state."}, "notes": ["The moments are spins alone, and a site's is that within a sphere whose radius is about 0.4 of its atom's shortest bond. That holds only a third to three quarters of a 4d or 5d ion's spin.", "A label such as O1 counts that element's sites, in the structure's order.", "The values with spin–orbit coupling rest on a further run, with no atom moved and the spins started along c. All the others leave it out.", "The magnetic orders were compared without spin–orbit coupling, which is strong on Os, and can change which is lowest."], "caution": "Some of these results are doubtful; see the notes after them.", "structure": {"cell": {"a": 9.358, "b": 8.415, "c": 8.68}, "sites": [["Rb", "4c", 0, 0.198, 0.25], ["Rb", "8e", 0.2703, 0, 0], ["Os", "4c", 0, 0.742, 0.25], ["O", "4c", 0, 0.5262, 0.25], ["O", "8f", 0, 0.1617, 0.5679], ["O", "8g", 0.2004, 0.7388, 0.25]], "relaxed_in": "r²SCAN", "starting_structure": "a guess, made by putting other elements into another crystal's structure, and relaxing or resizing it with learned potentials"}, "values": {"magnetic_order": "antiferromagnetic", "kind_of_order_is_decided_in_this_method": true, "net_moment_μB_per_formula_unit": 0.0, "site_moments_μB": {"Os": [0.34, -0.34], "O1": [0.06, -0.06], "O3": [0.12, -0.12]}, "with_spin_orbit": {"sizes_of_spin_moments_μB": {"Os": 0.3}}, "without_it_on_the_same_k_points": {"sizes_of_spin_moments_μB": {"Os": 0.34}}, "list_of_orders": [{"order": "the ground state's order (spins opposed in all of the Os–Os pairs at 5.95 Å, all at 6.14 Å and all at 6.29 Å)", "energy_meV_per_magnetic_atom": -3.1}, {"order": "spins opposed in all of the Os–Os pairs at 5.95 Å, none at 6.14 Å and half at 6.29 Å", "energy_meV_per_magnetic_atom": -2.5}, {"order": "spins opposed in half of the Os–Os pairs at 5.95 Å, half at 6.14 Å and all at 6.29 Å", "energy_meV_per_magnetic_atom": -2.5}, {"order": "spins opposed in none of the Os–Os pairs at 5.95 Å, none at 6.14 Å and all at 6.29 Å", "energy_meV_per_magnetic_atom": -2.0}, {"order": "parallel spins", "energy_meV_per_magnetic_atom": 0}]}, "ground_state": {"method": "r²SCAN", "program": "dft", "energy_above_hull_meV_per_atom": 0}, "notes_on_the_results": {"notes": ["By their coarse meshes of k-points, the list's energies can be several meV off.", "Spins are opposed in all of the Os–Os pairs at 5.95 Å and in all at 6.14 Å. The spins form alternating (010) layers, 4.2 Å apart.", "This is the lowest state found from ten collinear starts. The list's distances and energies, per Os, are from rougher runs with fewer k-points, on the structure relaxed from parallel spins. With the full k-points, and relaxed only where that promised a gain, this state lies 3.2 meV per Os below parallel spins. Relaxing this order promised next to no gain, so its structure is the one to which the parallel start relaxed. The list leaves out further states, from −1.5 up.", "The ground state's band edges weren't searched for again with spin–orbit coupling, so its gap with that may be too wide.", "Without a U, the gap in r²SCAN of a compound with moments on an open d shell can be several times too narrow."]}}